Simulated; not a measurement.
{"property": "segregation of a dopant, solute or vacancy to a planar fault", "host": "GaN", "host_structure": "wurtzite", "fault": "prismatic stacking fault on (1 1 -2 0), with a shift of 1/2[1 -1 0 1]", "guest": "P on a site of N, neutral", "series": ["Guests on sites of N at the prismatic stacking fault on (1 1 -2 0), with a shift of 1/2[1 -1 0 1] in wurtzite GaN"], "definition": "A segregation energy is that of the cell with the guest at a site, less that with it at the reference, 12.0 Å from the fault's middle. A negative one means that the fault binds the guest. The record is for this charge alone, which needn't be the stable one.", "method": "r²SCAN, with plane waves and PAW, in a fixed periodic cell of 240 sites, in which the faults lie 24 Å apart and the guest 10.4 Å from its images. The learned potential PET-MAD, which knows no charge, relaxed 24 starts, with the guest or its neighbours pushed off each site. r²SCAN relaxed every atom, from each ideal site and from a form off it, shaken and without symmetry. The plane waves faded out smoothly about a cutoff of 510 eV, with Gaussian smearing of 0.01 eV, and energies are taken to zero width. The k-mesh was 2×2×1, shifted off Γ. The DFT code's search for lower electronic states ran on each final structure, and included magnetic ones. HSE06 and PBEsol repeated the main sites as single points on r²SCAN's structures, at 480 and 480 eV. The structures were scaled by 1.000 for PBEsol, which brings the pure host to that functional's own volume. There is no spin–orbit coupling, and no vibration or temperature. Neighbours are listed out to 2.37 Å, or to 1.22 times the nearest one's distance if that is more.", "known_errors": "No segregation energy has been checked against a measurement. Wider or longer cells moved ten guests' energies by 0.003 eV (3%) on average, and at most by 0.019. A search with about three times the starts, and harder shakes, changed one of 32 cases drawn at random by over 0.01 eV: an interstitial H, by 0.08. None of those guests had a lone pair.", "segregation_energy_on_the_site_nearest_the_fault's_middle_eV": {"r2SCAN": -0.226, "HSE06": -0.214, "PBEsol": -0.231}, "agreement": "The methods agree on the sign. They span 0.017, or 8% of their mean size.", "sites": [{"height_ang": -0.92, "segregation_energy_eV": {"r2SCAN": -0.226, "HSE06": -0.214, "PBEsol": -0.231}, "r2SCAN": {"without_the_guest": {"neighbours_ang": "1 Ga at 1.902, 1 Ga at 1.942, 1 Ga at 1.960, 1 Ga at 2.017", "bader_charge_e": -1.67}, "neighbours_ang": "1 Ga at 2.186, 1 Ga at 2.212, 1 Ga at 2.227, 1 Ga at 2.358", "move_off_the_site_ang": 0.35, "bader_charge_e": -1.15, "gap_on_a_mesh_that_misses_the_band_edges_eV": 2.92}}, {"height_ang": -2.49, "segregation_energy_eV": {"r2SCAN": 0.156, "HSE06": 0.17, "PBEsol": 0.157}, "r2SCAN": {"without_the_guest": {"neighbours_ang": "1 Ga at 1.914, 1 Ga at 1.936, 2 Ga at 1.947", "bader_charge_e": -1.66}, "neighbours_ang": "1 Ga at 2.169, 1 Ga at 2.193, 1 Ga at 2.200, 1 Ga at 2.208", "move_off_the_site_ang": 0.03, "bader_charge_e": -1.08, "gap_on_a_mesh_that_misses_the_band_edges_eV": 3.03}}, {"height_ang": -4.07, "segregation_energy_eV": {"r2SCAN": -0.005}, "r2SCAN": {"without_the_guest": {"neighbours_ang": "2 Ga at 1.944, 2 Ga at 1.953", "bader_charge_e": -1.67}, "neighbours_ang": "2 Ga at 2.201, 2 Ga at 2.212", "move_off_the_site_ang": 0.02, "bader_charge_e": -1.12, "gap_on_a_mesh_that_misses_the_band_edges_eV": 3.09}}, {"height_ang": -5.66, "segregation_energy_eV": {"r2SCAN": -0.011}, "r2SCAN": {"without_the_guest": {"neighbours_ang": "3 Ga at 1.946, 1 Ga at 1.954", "bader_charge_e": -1.67}, "neighbours_ang": "3 Ga at 2.204, 1 Ga at 2.213", "move_off_the_site_ang": 0.02, "bader_charge_e": -1.12, "gap_on_a_mesh_that_misses_the_band_edges_eV": 3.13}}, {"height_ang": -10.44, "segregation_energy_eV": {"r2SCAN": 0.001}, "r2SCAN": {"without_the_guest": {"neighbours_ang": "3 Ga at 1.946, 1 Ga at 1.953", "bader_charge_e": -1.67}, "neighbours_ang": "3 Ga at 2.203, 1 Ga at 2.212", "move_off_the_site_ang": 0.02, "bader_charge_e": -1.12, "gap_on_a_mesh_that_misses_the_band_edges_eV": 3.15}}, {"height_ang": 12.03, "role": "the reference", "stands_at_eV": 0.0, "r2SCAN": {"without_the_guest": {"neighbours_ang": "3 Ga at 1.946, 1 Ga at 1.953", "bader_charge_e": -1.67}, "neighbours_ang": "3 Ga at 2.203, 1 Ga at 2.212", "move_off_the_site_ang": 0.02, "bader_charge_e": -1.12, "gap_on_a_mesh_that_misses_the_band_edges_eV": 3.15}}], "relaxation_volume_at_the_reference_from_the_cell's_pressure_r2SCAN_ang3": 14.5, "clean_fault_r2SCAN": {"energy_mJ_per_m2": 1021, "expansion_along_the_normal_ang": 0.185, "volume_for_each_site_ang3": 11.47}, "perfect_crystal_r2SCAN": {"space_group": "P6_3mc (186)", "unstrained_cell_to_which_the_indices_refer": {"a_ang": 3.184, "b_ang": 3.184, "c_ang": 5.184, "alpha": 90.0, "beta": 90.0, "gamma": 120.0}, "bulk_modulus_at_fixed_shape_and_sites_GPa": 197, "unstrained_gap_eV": 2.37}, "structures_r2SCAN": {"about": "The atoms are those nearest the guest, in Å from it, with z along the fault's normal.", "cell_ang": [[10.369, 0.0, 0.0], [0.0, 11.029, 0.0], [-2.592, 0.0, 24.063]], "at_a_height_of_-0.92_ang": ["P 0.000 0.000 0.000", "Ga -0.780 0.705 -1.916", "Ga -0.778 -0.477 2.015", "Ga 2.196 -0.354 -0.096", "Ga -0.688 -2.254 -0.078", "N -0.023 -2.330 1.792", "N -0.027 2.483 -1.781", "N 2.652 0.554 -1.722", "N 2.665 -0.376 1.804", "N -2.693 0.550 -1.726", "Ga -3.225 -0.378 -0.100", "N -2.690 -0.395 1.816", "Ga -0.660 3.250 -0.128", "N -0.033 -0.355 -3.337", "Ga 1.928 -2.238 1.755", "N -0.020 0.509 3.437", "Ga 1.919 2.354 -1.686", "N 2.622 -2.300 -0.089", "N -2.628 -2.300 -0.089", "N -0.029 -3.129 -1.662"], "at_the_reference": ["P 0.000 0.000 0.000", "Ga -0.738 -2.075 0.000", "Ga -0.739 1.030 1.801", "Ga -0.739 1.030 -1.801", "Ga 2.212 -0.003 0.000", "Ga -3.203 -0.003 0.000", "N 2.659 0.938 1.636", "N 2.659 0.938 -1.635", "N 2.659 -1.889 0.000", "N -0.016 2.819 1.648", "N -0.016 2.819 -1.647", "N -0.016 -2.831 1.630", "N -0.016 -2.831 -1.629", "N -2.672 0.940 1.641", "N -2.672 0.940 -1.641", "N -0.016 0.007 3.275", "N -0.016 0.007 -3.275", "N -2.671 -1.894 0.000"]}, "run_times": ["r²SCAN relaxation of the perfect crystal, in the DFT code (4 atoms): 12 s on 8 vCPUs (AMD EPYC).", "a search of a boundary's structures on the learned potential PET-MAD (60 atoms): 46 s on 16 vCPUs (AMD EPYC).", "r²SCAN relaxation of a fault, with single points of it and of the perfect crystal, in the DFT code (60 atoms): 368 s on 16 vCPUs (AMD EPYC).", "a search of a guest's sites and forms on the learned potential PET-MAD (240 atoms): 168 s on 16 vCPUs (AMD EPYC).", "r²SCAN runs of the wide cell without a guest, in the DFT code, 2 runs (240 atoms): 31 to 142 s each on 16 vCPUs (AMD EPYC).", "r²SCAN relaxation and single point of a guest at one site, in the DFT code, 12 runs (240 atoms): 362 to 1,281 s each on 16 vCPUs (AMD EPYC, Intel Xeon).", "HSE06 single points on r²SCAN's structures, in the DFT code (240 atoms): 3,875 s on 32 vCPUs (AMD EPYC 9755).", "PBEsol search for the perfect crystal's volume, in the DFT code (4 atoms): 4 s on 8 vCPUs (AMD EPYC).", "PBEsol single points on r²SCAN's structures, in the DFT code, 3 runs (240 atoms): 189 to 278 s each on 16 vCPUs (AMD EPYC, Intel Xeon, Intel Xeon 6975P-C)."]}